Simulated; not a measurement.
{"material": "F-43m CdSe(110) on Ia-3 Dy₂O₃(110)", "family": "junctions of semiconductors and insulators", "design": {"substrate": "Dy2O3", "film": "CdSe F-43m", "fit": 1}, "method": "One abrupt interface between two stoichiometric slabs in vacuum, at 0 K, with the film strained to the substrate. Indices are on the axes of each space group's standard setting. Each crystal was relaxed beforehand in r²SCAN+rVV10 in VASP. The learned potential PET-MAD ranked its faces and endings, and with D3 chose the arrangement, and but for magnetic metals and some other magnets set the film's thinning and inner displacements and each slab's far face, which DFT holds as they are. r²SCAN+rVV10 in our DFT code (PAW, 480 eV, dipole correction) relaxed up to 6 Å on each side of the interface, and the same atoms of each slab alone, for up to three pairs of endings. The values are those of the pair with the highest work of separation less the cost of its two cuts, which is the potential's less what the bare slabs gain in DFT. Band edges are those of the unstrained bulk crystals in HSE06, plus any spin–orbit shift from r²SCAN in VASP, lined up by the atoms' potentials in each slab's middle, and followed to the interface along any field there.", "check_against_measurements": {"summary": "The valence offsets were compared with published measurements on 103 pairs, whatever face was measured, and the conduction offsets on 40, many of them derived from measured gaps. They were 0.91 and 0.93 eV off (root mean square). Half of the valence offsets were within 0.38 eV, but 19 missed by over 1 eV, and the worst by 3.9 eV. Sorted afterwards, those with a face that is said to be made neutral by a partly filled plane, or with a warning of a field, did no better than predicting no change, and those with a gap of over 6 eV were about 1.2 eV off. The work and the dipole are unchecked. About a fifth of the library was added after this comparison: most of its magnets, ordered alloys and semimetals, every crystal of over 24 atoms, and those with Pr, Nd or a noble gas.", "properties": {"valence offset": {"bar": "missed, with a mean error in a change of 0.92 eV, against a bar of 0.35 and 1.76 for predicting no change", "least_change_taken_as_resolved": "0.95 eV"}, "conduction offset": {"bar": "missed, with a mean error in a change of 0.70 eV, against a bar of 0.35 and 1.42 for predicting no change", "least_change_taken_as_resolved": "0.95 eV"}}}, "known_limit": "Where our DFT code holds a lanthanide's 4f shell in the core, it uses pslibrary's PAW files with an added f projector. That projector was set by agreement with VASP, so a repeat in VASP isn't wholly independent. Our DFT code often warns that a k-mesh, which is shifted off Γ, lacks the crystal's symmetry. For 107 bulk crystals with that warning, the HSE06 gaps were within 0.1 eV of VASP's. Its effect on the slabs is untested.", "warnings": ["The 4f electrons of Dy are held in the core, as for a trivalent atom, by pslibrary's PAW files with an added f projector that was set by agreement with VASP.", "Only those faces of Dy₂O₃ that have small cells were tried, so it may have one of lower energy.", "Nothing tests how far the two crystals would react in time, or whether this interface could be grown. Other faces, endings or oxygen contents can give very different values."], "substrate": {"formula": "Dy2O3", "space_group": "Ia-3", "lattice_lengths_A": [10.57, 10.57, 10.57], "face": "(110)", "cells_in_the_ending": 1, "outer_planes_before_relaxing": "Dy₃O₃, DyO₃ at 0.4 Å, DyO₃ at 1.9 Å, Dy₃O₂ at 2.2 Å", "on_the_relaxed_bare_face": "each element's outermost atom lies at a depth of 0.0 Å for O and 0.0 Å for Dy", "hse06_gap_eV": 5.49, "r2scan_rvv10_gap_without_spin_orbit_coupling_eV": 4.43, "spin_orbit_coupling_included": true, "bare_ionisation_energy_eV": 5.86, "bare_electron_affinity_eV": 0.37}, "film": {"formula": "CdSe", "space_group": "F-43m", "lattice_lengths_A": [6.111, 6.111, 6.111], "face": "(110)", "cells_in_the_ending": 1, "outer_planes_before_relaxing": "CdSe, CdSe at 2.2 Å", "on_the_relaxed_bare_face": "each element's outermost atom lies at a depth of 0.0 Å for Se and 0.7 Å for Cd", "note": "The lattice lengths are the unstrained crystal's, and the bare levels the strained film's.", "hse06_gap_eV": 1.39, "r2scan_rvv10_gap_without_spin_orbit_coupling_eV": 1.01, "spin_orbit_coupling_included": true, "bare_ionisation_energy_eV": 6.17, "bare_electron_affinity_eV": 4.78}, "fit": "6 cells of CdSe(110) on 2 of Dy₂O₃(110), with [1-1-1] along [001], in 158.0 Å² and 332 atoms; the film is strained by −0.1% and −0.1% in the plane and +0.1% along its normal", "values": {"valence_offset_eV": 1.1, "conduction_offset_eV": -3.0, "work_of_separation_J_per_m2": 0.68, "shortest_distance_across_A": 2.2, "interface_dipole_eV": 1.42, "alignment": "straddling (type I), with the lower conduction edge in CdSe and the higher valence edge in CdSe"}, "standard_errors": {}, "definitions": {"valence_offset_eV": "The film's valence edge less the substrate's.", "conduction_offset_eV": "The film's conduction edge less the substrate's.", "work_of_separation_J_per_m2": "The energy to part the interface into two relaxed slabs, with the film still strained.", "shortest_distance_across_A": "The shortest distance between an atom of the substrate and one of the film.", "interface_dipole_eV": "How far joining raises the film's levels against the substrate's, from where a common vacuum level puts them."}, "search": ["the learned potential PET-MAD, with D3's dispersion, relaxed 64 placings of 2 pairs of endings, and has a work of separation of 0.72 J/m² for this one", "Dy₂O₃ ends, before relaxing and in one cell of its face, in Dy₃O₃, DyO₃ at 0.4 Å, DyO₃ at 1.9 Å, Dy₃O₂ at 2.2 Å", "CdSe ends, before relaxing and in one cell of its face, in CdSe, CdSe at 2.2 Å", "the potential has no spin, and was given Y in place of Dy"], "other_endings": ["in the same DFT with Dy₂O₃ ending in DyO₃, Dy₃O₂ at 0.4 Å, O at 0.6 Å, Dy₃O₃ at 2.1 Å, which ranks 0.06 J/m² behind: valence offset +1.15 eV, conduction offset −2.96 eV, dipole +1.26 eV and work of separation 0.62 J/m², with a bare ionisation energy of 6.06 eV for Dy₂O₃ and Cd–O nearest across (its joined cell's furthest atom, of Cd, moved 1.15 Å)"], "bonding": "shortest distance across 2.20 Å (Cd–O, the film's atom first); contacts within 1.17 times their covalent radii and 0.7 Å of both atoms' shortest: Cd–O 3.2 per nm² at 2.20–2.33 Å, Se–Dy 5.1 per nm² at 2.90–3.43 Å, Cd–Dy 1.3 per nm² at 3.52–3.84 Å", "structure": {"cell_A": [[6.102, 8.63, 0.0], [-12.205, 8.63, 0.0], [0.0, 0.0, 56.0]], "symbols": "O Dy O O Dy Dy O O Dy O Dy O O O Dy Dy O O O Dy O Dy O O Dy Dy O O Dy O Dy O O O Dy Dy O O O Dy O Dy O O Dy Dy O O Dy O Dy O O O Dy Dy O O O Dy O Dy O O Dy Dy O O Dy O Dy O O O Dy Dy O O O Dy O Dy O O Dy Dy O O Dy O Dy O O O Dy Dy O O O Dy O Dy O O Dy Dy O O Dy O Dy O O O Dy Dy O O O Dy O Dy O O Dy Dy O O Dy O Dy O O O Dy Dy O O O Dy O Dy O O Dy Dy O O Dy O Dy O O O Dy Dy O O O Dy O Dy O O Dy Dy O O Dy O Dy O O O Dy Dy O O O Dy O Dy O O Dy Dy O O Dy O Dy O O O Dy Dy O O O Dy Cd Se Cd Se Cd Se Cd Se Cd Se Cd Se Cd Se Cd Se Cd Se Cd Se Cd Se Cd Se Cd Se Cd Se Cd Se Cd Se Cd Se Cd Se Cd Se Cd Se Cd Se Cd Se Cd Se Cd Se Cd Se Cd Se Cd Se Cd Se Cd Se Cd Se Cd Se Cd Se Cd Se Cd Se Cd Se Cd Se Cd Se Cd Se Cd Se Cd Se Cd Se Cd Se Cd Se Cd Se Cd Se Cd Se Cd Se Cd Se Cd Se Cd Se Cd Se Cd Se Cd Se Cd Se Cd Se Cd Se Cd Se Cd Se Cd Se Cd Se Cd Se Cd Se Cd Se Cd Se Cd Se Cd Se", "substrate_atoms": 200, "positions_from_the_learned_potential_A": [[0.85, 4.25, 7.37], [-7.9, 8.84, 7.56], [-8.38, 10.96, 7.43], [-5.56, 14.55, 7.59], [1.54, 2.22, 7.74], [4.6, 6.52, 7.77], [2.44, 6.97, 7.63], [-3.71, 10.58, 7.94], [-1.24, 4.16, 7.92], [-9.94, 8.65, 7.98], [1.72, 5.34, 9.08], [5.24, 7.82, 9.32], [-6.96, 9.44, 9.38], [-8.17, 13.85, 9.36], [-7.8, 11.62, 9.47], [-1.71, 7.25, 9.4], [-5.61, 12.01, 9.62], [2.08, 3.1, 9.66], [-0.47, 5.39, 9.62], [-4.74, 9.89, 9.72], [-0.73, 8.53, 11.03], [4.37, 6.62, 11.15], [2.05, 6.43, 11.11], [-0.46, 2.31, 11.3], [-1.51, 4.32, 11.37], [-7.63, 8.63, 11.38], [-5.63, 14.96, 11.44], [-8.16, 10.84, 11.6], [-10.47, 10.65, 11.6], [-5.36, 8.7, 11.69], [-1.33, 7.41, 13.0], [-5.63, 11.86, 13.07], [-8.16, 14.2, 13.08], [-0.47, 5.25, 13.16], [1.72, 5.67, 13.24], [-4.38, 9.99, 13.24], [2.05, 3.46, 13.31], [0.85, 7.83, 13.39], [-11.35, 9.44, 13.4], [-7.82, 12.01, 13.48], [3.9, 8.62, 14.79], [-4.77, 13.08, 14.87], [-2.32, 6.71, 14.87], [-8.43, 10.47, 15.02], [4.58, 6.47, 15.11], [1.53, 2.16, 15.11], [-0.73, 2.48, 15.19], [2.32, 6.24, 15.34], [1.72, 8.49, 15.35], [-6.95, 12.95, 15.43], [-4.38, 9.57, 16.73], [2.2, 3.51, 16.81], [-0.85, 5.11, 16.82], [-11.21, 9.49, 16.9], [-1.72, 7.27, 16.97], [-7.82, 11.59, 16.97], [0.47, 7.7, 17.05], [5.11, 7.37, 17.13], [-6.58, 9.72, 17.14], [1.33, 5.53, 17.22], [-6.83, 12.86, 18.52], [1.33, 2.3, 18.6], [-4.05, 10.74, 18.61], [2.58, 6.61, 18.75], [-7.63, 8.63, 18.84], [-1.53, 4.32, 18.84], [-8.68, 10.65, 18.93], [-2.05, 6.52, 19.07], [-7.43, 14.96, 19.08], [0.73, 4.4, 19.16], [-7.43, 11.76, 20.49], [0.46, 7.54, 20.54], [-11.2, 9.85, 20.55], [-6.56, 9.57, 20.59], [-4.39, 10.01, 20.75], [1.74, 5.66, 20.72], [5.14, 7.78, 20.77], [-5.23, 12.17, 20.95], [-8.3, 13.78, 20.82], [-1.74, 7.72, 20.92], [0.98, 4.26, 22.32], [-7.78, 8.73, 22.3], [-8.47, 10.94, 22.27], [-5.35, 14.79, 22.58], [-10.68, 10.73, 22.59], [4.55, 6.53, 22.63], [2.31, 6.78, 22.68], [-3.82, 10.55, 22.94], [-1.29, 4.25, 22.86], [-9.97, 8.59, 22.95], [1.82, 5.16, 24.17], [5.32, 8.0, 24.19], [-6.73, 9.55, 24.0], [-8.15, 13.49, 23.85], [-7.84, 11.47, 24.32], [-1.71, 7.29, 24.34], [-5.61, 11.92, 24.86], [-10.09, 11.42, 24.66], [-0.3, 5.71, 24.49], [-4.79, 9.78, 24.7], [-2.2, 12.88, 7.37], [1.26, 8.84, 7.56], [0.77, 10.96, 7.43], [-2.51, 5.92, 7.59], [-1.51, 10.85, 7.74], [-4.55, 6.52, 7.77], [-6.71, 6.97, 7.63], [-0.66, 1.95, 7.94], [-4.29, 12.79, 7.92], [-0.79, 8.65, 7.98], [-7.43, 5.34, 9.08], [-3.91, 7.82, 9.32], [2.19, 9.44, 9.38], [-5.12, 5.22, 9.36], [1.35, 11.62, 9.47], [-4.76, 15.88, 9.4], [-2.56, 3.38, 9.62], [-0.97, 11.73, 9.66], [-3.52, 14.02, 9.62], [-1.69, 1.25, 9.72], [-9.89, 8.53, 11.03], [-4.78, 6.62, 11.15], [-7.1, 6.43, 11.11], [-3.51, 10.94, 11.3], [-4.56, 12.95, 11.37], [1.52, 8.63, 11.38], [-2.58, 6.33, 11.44], [1.0, 10.84, 11.6], [-1.32, 10.65, 11.6], [3.79, 8.7, 11.69], [-10.48, 7.41, 13.0], [-2.58, 3.23, 13.07], [-5.11, 5.57, 13.08], [-3.53, 13.88, 13.16], [-7.43, 5.67, 13.24], [-1.33, 1.36, 13.24], [-1.0, 12.09, 13.31], [-8.3, 7.83, 13.39], [-2.2, 9.44, 13.4], [-4.77, 3.38, 13.48], [-5.25, 8.62, 14.79], [-1.72, 4.45, 14.87], [-5.38, 15.34, 14.87], [0.73, 10.47, 15.02], [-4.58, 6.47, 15.11], [-1.53, 10.79, 15.11], [-3.78, 11.11, 15.19], [-6.83, 6.24, 15.34], [-7.43, 8.49, 15.35], [-3.9, 4.32, 15.43], [-1.33, 0.94, 16.73], [-0.85, 12.14, 16.81], [-3.9, 13.74, 16.82], [-2.05, 9.49, 16.9], [-4.77, 15.9, 16.97], [1.33, 11.59, 16.97], [-8.68, 7.7, 17.05], [-4.05, 7.37, 17.13], [2.58, 9.72, 17.14], [-1.72, 14.16, 17.22], [-3.78, 4.23, 18.52], [-1.72, 10.93, 18.6], [-1.0, 2.11, 18.61], [-6.58, 6.61, 18.75], [1.53, 8.63, 18.84], [-4.58, 12.95, 18.84], [0.47, 10.65, 18.93], [-5.11, 15.15, 19.07], [-4.38, 6.33, 19.08], [-2.32, 13.03, 19.16], [-4.36, 3.09, 20.49], [-8.68, 7.52, 20.53], [-2.09, 9.91, 20.58], [2.59, 9.56, 20.63], [-1.32, 1.36, 20.7], [-7.44, 5.64, 20.71], [-4.06, 7.78, 20.81], [-2.16, 3.56, 20.86], [-5.25, 5.11, 20.88], [-4.77, 16.29, 20.94], [-2.28, 12.97, 22.31], [1.33, 8.75, 22.36], [0.68, 11.0, 22.29], [-2.33, 6.22, 22.51], [-1.55, 10.82, 22.66], [-4.6, 6.43, 22.63], [-6.82, 6.74, 22.64], [-0.71, 1.97, 22.78], [-4.42, 12.81, 23.03], [-0.88, 8.65, 22.96], [-1.32, 13.84, 24.18], [-3.95, 7.74, 24.33], [2.25, 9.46, 24.18], [-5.15, 5.17, 24.45], [1.29, 11.57, 24.38], [-4.83, 15.94, 24.37], [-2.7, 3.37, 24.16], [-0.96, 11.74, 24.52], [-3.45, 14.17, 24.69], [-1.83, 1.3, 24.49], [-2.51, 14.5, 47.89], [-6.99, 7.73, 48.63], [-7.44, 9.02, 46.4], [-9.99, 9.74, 46.23], [-2.38, 14.08, 44.07], [-6.96, 7.62, 44.16], [-7.46, 9.01, 41.96], [-10.0, 9.73, 41.96], [-2.37, 14.04, 39.8], [-6.95, 7.57, 39.8], [-7.46, 9.01, 37.64], [-10.0, 9.73, 37.64], [-2.37, 14.04, 35.47], [-6.95, 7.57, 35.47], [-7.46, 9.01, 33.31], [-10.0, 9.73, 33.31], [-2.31, 14.01, 31.12], [-6.93, 7.58, 31.1], [-7.36, 8.85, 28.81], [-9.87, 9.81, 28.96], [-2.94, 14.38, 26.99], [-7.16, 7.57, 26.51], [3.59, 10.18, 47.89], [-0.88, 3.42, 48.63], [-1.34, 4.71, 46.4], [-3.88, 5.43, 46.23], [3.73, 9.77, 44.07], [-0.85, 3.3, 44.16], [-1.36, 4.69, 41.96], [-3.9, 5.41, 41.96], [3.73, 9.73, 39.8], [-0.85, 3.26, 39.8], [-1.36, 4.69, 37.64], [-3.9, 5.41, 37.64], [3.73, 9.73, 35.47], [-0.85, 3.26, 35.47], [-1.36, 4.69, 33.31], [-3.9, 5.41, 33.31], [3.58, 9.94, 31.41], [-0.88, 3.34, 31.06], [-1.5, 4.71, 28.8], [-3.95, 5.65, 28.67], [3.86, 9.95, 27.98], [-0.84, 3.07, 26.78], [-4.55, 7.31, 47.89], [-2.92, 9.17, 48.63], [-3.37, 10.46, 46.4], [-5.92, 11.18, 46.23], [-4.41, 6.89, 44.07], [-2.89, 9.06, 44.16], [-3.39, 10.45, 41.96], [-5.93, 11.17, 41.96], [-4.41, 6.85, 39.8], [-2.88, 9.01, 39.8], [-3.39, 10.45, 37.64], [-5.93, 11.17, 37.64], [-4.41, 6.85, 35.47], [-2.88, 9.01, 35.47], [-3.39, 10.45, 33.31], [-5.93, 11.17, 33.31], [-4.38, 6.83, 31.08], [-2.88, 9.02, 31.13], [-3.34, 10.41, 28.93], [-5.89, 11.11, 28.76], [-4.72, 6.52, 26.17], [-2.71, 8.91, 26.81], [1.56, 2.99, 47.89], [3.18, 4.86, 48.63], [2.73, 6.15, 46.4], [0.18, 6.87, 46.23], [1.69, 2.58, 44.07], [3.22, 4.74, 44.16], [2.71, 6.13, 41.96], [0.17, 6.85, 41.96], [1.69, 2.54, 39.8], [3.22, 4.69, 39.8], [2.71, 6.13, 37.64], [0.17, 6.85, 37.64], [1.69, 2.54, 35.47], [3.22, 4.69, 35.47], [2.71, 6.13, 33.31], [0.17, 6.85, 33.31], [1.66, 2.52, 31.15], [-8.91, 13.2, 31.27], [2.76, 5.92, 29.12], [0.22, 6.72, 29.08], [1.75, 2.71, 26.87], [3.33, 4.84, 26.87], [-0.48, 8.74, 47.89], [1.15, 10.61, 48.63], [0.69, 11.9, 46.4], [-1.85, 12.62, 46.23], [-0.34, 8.33, 44.07], [1.18, 10.49, 44.16], [0.68, 11.89, 41.96], [-1.87, 12.6, 41.96], [-0.34, 8.29, 39.8], [1.19, 10.45, 39.8], [0.68, 11.89, 37.64], [-1.87, 12.6, 37.64], [-0.34, 8.29, 35.47], [1.19, 10.45, 35.47], [0.68, 11.89, 33.31], [-1.87, 12.6, 33.31], [-0.35, 8.28, 31.19], [1.05, 10.55, 31.08], [0.6, 12.2, 29.0], [-1.99, 12.69, 28.82], [-0.26, 8.74, 27.56], [1.45, 10.55, 27.14], [-6.58, 13.06, 47.89], [-4.95, 14.93, 48.63], [-5.41, 16.21, 46.4], [4.25, 8.31, 46.23], [-6.45, 12.64, 44.07], [-4.92, 14.81, 44.16], [-5.42, 16.2, 41.96], [4.24, 8.29, 41.96], [-6.44, 12.6, 39.8], [-4.92, 14.76, 39.8], [-5.42, 16.2, 37.64], [4.24, 8.29, 37.64], [-6.44, 12.6, 35.47], [-4.92, 14.76, 35.47], [-5.42, 16.2, 33.31], [4.24, 8.29, 33.31], [-6.38, 12.43, 31.02], [-4.87, 14.63, 31.27], [-5.36, 16.44, 29.48], [4.22, 8.09, 29.6], [-6.19, 12.9, 26.76], [-5.34, 15.31, 27.14]], "relaxed_positions_A": [[0.85, 4.25, 7.37], [-7.9, 8.84, 7.56], [-8.38, 10.96, 7.43], [-5.56, 14.55, 7.59], [1.54, 2.22, 7.74], [4.6, 6.52, 7.77], [2.44, 6.97, 7.63], [-3.71, 10.58, 7.94], [-1.24, 4.16, 7.92], [-9.94, 8.65, 7.98], [1.72, 5.34, 9.08], [5.24, 7.82, 9.32], [-6.96, 9.44, 9.38], [-8.17, 13.85, 9.36], [-7.8, 11.62, 9.47], [-1.71, 7.25, 9.4], [-5.61, 12.01, 9.62], [2.08, 3.1, 9.66], [-0.47, 5.39, 9.62], [-4.74, 9.89, 9.72], [-0.73, 8.53, 11.03], [4.37, 6.62, 11.15], [2.05, 6.43, 11.11], [-0.46, 2.31, 11.3], [-1.51, 4.32, 11.37], [-7.63, 8.63, 11.38], [-5.63, 14.96, 11.44], [-8.16, 10.84, 11.6], [-10.47, 10.65, 11.6], [-5.36, 8.7, 11.69], [-1.33, 7.41, 13.0], [-5.63, 11.86, 13.07], [-8.16, 14.2, 13.08], [-0.47, 5.25, 13.16], [1.72, 5.67, 13.24], [-4.38, 9.99, 13.24], [2.05, 3.46, 13.31], [0.85, 7.83, 13.39], [-11.35, 9.44, 13.4], [-7.82, 12.01, 13.48], [3.9, 8.62, 14.79], [-4.77, 13.08, 14.87], [-2.32, 6.71, 14.87], [-8.43, 10.47, 15.02], [4.58, 6.47, 15.11], [1.53, 2.16, 15.11], [-0.73, 2.48, 15.19], [2.32, 6.24, 15.34], [1.72, 8.49, 15.35], [-6.95, 12.95, 15.43], [-4.38, 9.57, 16.73], [2.2, 3.51, 16.81], [-0.85, 5.11, 16.82], [-11.21, 9.49, 16.9], [-1.72, 7.27, 16.97], [-7.82, 11.59, 16.97], [0.47, 7.7, 17.05], [5.11, 7.37, 17.13], [-6.58, 9.72, 17.14], [1.33, 5.53, 17.22], [-6.83, 12.86, 18.52], [1.33, 2.3, 18.6], [-4.05, 10.74, 18.61], [2.58, 6.61, 18.75], [-7.63, 8.63, 18.84], [-1.53, 4.32, 18.84], [-8.68, 10.65, 18.93], [-2.05, 6.52, 19.07], [-7.43, 14.96, 19.08], [0.73, 4.4, 19.16], [-7.43, 11.76, 20.47], [0.46, 7.53, 20.54], [-11.19, 9.85, 20.55], [-6.56, 9.57, 20.58], [-4.4, 10.02, 20.74], [1.75, 5.66, 20.71], [5.14, 7.78, 20.75], [-5.23, 12.17, 20.95], [-8.3, 13.78, 20.82], [-1.74, 7.72, 20.92], [1.0, 4.26, 22.32], [-7.78, 8.73, 22.28], [-8.47, 10.94, 22.26], [-5.35, 14.79, 22.57], [-10.68, 10.72, 22.58], [4.55, 6.55, 22.61], [2.32, 6.78, 22.67], [-3.82, 10.56, 22.92], [-1.28, 4.26, 22.84], [-9.95, 8.59, 22.94], [1.83, 5.17, 24.14], [5.33, 8.02, 24.15], [-6.71, 9.55, 23.97], [-8.13, 13.49, 23.83], [-7.84, 11.46, 24.29], [-1.71, 7.29, 24.32], [-5.6, 11.93, 24.85], [-10.08, 11.42, 24.65], [-0.3, 5.7, 24.45], [-4.77, 9.79, 24.67], [-2.2, 12.88, 7.37], [1.26, 8.84, 7.56], [0.77, 10.96, 7.43], [-2.51, 5.92, 7.59], [-1.51, 10.85, 7.74], [-4.55, 6.52, 7.77], [-6.71, 6.97, 7.63], [-0.66, 1.95, 7.94], [-4.29, 12.79, 7.92], [-0.79, 8.65, 7.98], [-7.43, 5.34, 9.08], [-3.91, 7.82, 9.32], [2.19, 9.44, 9.38], [-5.12, 5.22, 9.36], [1.35, 11.62, 9.47], [-4.76, 15.88, 9.4], [-2.56, 3.38, 9.62], [-0.97, 11.73, 9.66], [-3.52, 14.02, 9.62], [-1.69, 1.25, 9.72], [-9.89, 8.53, 11.03], [-4.78, 6.62, 11.15], [-7.1, 6.43, 11.11], [-3.51, 10.94, 11.3], [-4.56, 12.95, 11.37], [1.52, 8.63, 11.38], [-2.58, 6.33, 11.44], [1.0, 10.84, 11.6], [-1.32, 10.65, 11.6], [3.79, 8.7, 11.69], [-10.48, 7.41, 13.0], [-2.58, 3.23, 13.07], [-5.11, 5.57, 13.08], [-3.53, 13.88, 13.16], [-7.43, 5.67, 13.24], [-1.33, 1.36, 13.24], [-1.0, 12.09, 13.31], [-8.3, 7.83, 13.39], [-2.2, 9.44, 13.4], [-4.77, 3.38, 13.48], [-5.25, 8.62, 14.79], [-1.72, 4.45, 14.87], [-5.38, 15.34, 14.87], [0.73, 10.47, 15.02], [-4.58, 6.47, 15.11], [-1.53, 10.79, 15.11], [-3.78, 11.11, 15.19], [-6.83, 6.24, 15.34], [-7.43, 8.49, 15.35], [-3.9, 4.32, 15.43], [-1.33, 0.94, 16.73], [-0.85, 12.14, 16.81], [-3.9, 13.74, 16.82], [-2.05, 9.49, 16.9], [-4.77, 15.9, 16.97], [1.33, 11.59, 16.97], [-8.68, 7.7, 17.05], [-4.05, 7.37, 17.13], [2.58, 9.72, 17.14], [-1.72, 14.16, 17.22], [-3.78, 4.23, 18.52], [-1.72, 10.93, 18.6], [-1.0, 2.11, 18.61], [-6.58, 6.61, 18.75], [1.53, 8.63, 18.84], [-4.58, 12.95, 18.84], [0.47, 10.65, 18.93], [-5.11, 15.15, 19.07], [-4.38, 6.33, 19.08], [-2.32, 13.03, 19.16], [-4.35, 3.09, 20.47], [-8.68, 7.52, 20.51], [-2.09, 9.9, 20.57], [2.59, 9.56, 20.63], [-1.32, 1.37, 20.7], [-7.44, 5.65, 20.7], [-4.06, 7.78, 20.81], [-2.16, 3.56, 20.86], [-5.25, 5.1, 20.87], [-4.77, 16.3, 20.93], [-2.28, 12.97, 22.3], [1.33, 8.75, 22.34], [0.67, 11.0, 22.28], [-2.32, 6.23, 22.5], [-1.54, 10.82, 22.62], [-4.6, 6.44, 22.6], [-6.82, 6.74, 22.62], [-0.71, 1.98, 22.77], [-4.42, 12.81, 23.02], [-0.88, 8.66, 22.94], [-1.32, 13.84, 24.15], [-3.94, 7.74, 24.32], [2.27, 9.48, 24.14], [-5.15, 5.17, 24.42], [1.29, 11.57, 24.35], [-4.83, 15.94, 24.34], [-2.68, 3.38, 24.16], [-0.96, 11.74, 24.5], [-3.44, 14.16, 24.68], [-1.82, 1.32, 24.5], [-2.51, 14.5, 47.9], [-6.99, 7.74, 48.64], [-7.44, 9.03, 46.41], [-9.99, 9.75, 46.23], [-2.38, 14.09, 44.08], [-6.96, 7.62, 44.16], [-7.46, 9.01, 41.97], [-10.0, 9.73, 41.97], [-2.37, 14.05, 39.81], [-6.95, 7.58, 39.81], [-7.46, 9.01, 37.64], [-10.0, 9.73, 37.64], [-2.37, 14.05, 35.48], [-6.95, 7.58, 35.48], [-7.46, 9.01, 33.32], [-10.0, 9.73, 33.32], [-2.3, 14.01, 31.11], [-6.92, 7.57, 31.12], [-7.34, 8.84, 28.82], [-9.85, 9.81, 28.96], [-2.94, 14.37, 26.96], [-7.15, 7.56, 26.52], [3.59, 10.19, 47.9], [-0.88, 3.42, 48.64], [-1.34, 4.71, 46.41], [-3.88, 5.43, 46.23], [3.73, 9.77, 44.08], [-0.85, 3.31, 44.16], [-1.36, 4.7, 41.97], [-3.9, 5.42, 41.97], [3.73, 9.73, 39.81], [-0.85, 3.26, 39.81], [-1.36, 4.7, 37.64], [-3.9, 5.42, 37.64], [3.73, 9.73, 35.48], [-0.85, 3.26, 35.48], [-1.36, 4.7, 33.32], [-3.9, 5.42, 33.32], [3.57, 9.93, 31.4], [-0.89, 3.34, 31.08], [-1.49, 4.71, 28.81], [-3.95, 5.64, 28.67], [3.82, 9.97, 27.98], [-0.83, 3.07, 26.8], [-4.55, 7.31, 47.9], [-2.92, 9.18, 48.64], [-3.37, 10.47, 46.41], [-5.92, 11.19, 46.23], [-4.41, 6.9, 44.08], [-2.89, 9.06, 44.16], [-3.39, 10.45, 41.97], [-5.93, 11.17, 41.97], [-4.41, 6.86, 39.81], [-2.88, 9.01, 39.81], [-3.39, 10.45, 37.64], [-5.93, 11.17, 37.64], [-4.41, 6.86, 35.48], [-2.88, 9.01, 35.48], [-3.39, 10.45, 33.32], [-5.93, 11.17, 33.32], [-4.37, 6.82, 31.07], [-2.88, 9.02, 31.14], [-3.35, 10.4, 28.92], [-5.89, 11.12, 28.76], [-4.71, 6.53, 26.12], [-2.74, 8.88, 26.83], [1.56, 3.0, 47.9], [3.18, 4.86, 48.64], [2.73, 6.15, 46.41], [0.18, 6.87, 46.23], [1.69, 2.58, 44.08], [3.22, 4.75, 44.16], [2.71, 6.14, 41.97], [0.17, 6.86, 41.97], [1.7, 2.54, 39.81], [3.22, 4.7, 39.81], [2.71, 6.14, 37.64], [0.17, 6.86, 37.64], [1.7, 2.54, 35.48], [3.22, 4.7, 35.48], [2.71, 6.14, 33.32], [0.17, 6.86, 33.32], [1.66, 2.52, 31.14], [-8.91, 13.21, 31.28], [2.77, 5.93, 29.12], [0.22, 6.72, 29.1], [1.77, 2.71, 26.86], [3.32, 4.85, 26.87], [-0.48, 8.75, 47.9], [1.15, 10.62, 48.64], [0.69, 11.9, 46.41], [-1.85, 12.63, 46.23], [-0.34, 8.33, 44.08], [1.18, 10.5, 44.16], [0.68, 11.89, 41.97], [-1.86, 12.61, 41.97], [-0.34, 8.3, 39.81], [1.19, 10.45, 39.81], [0.68, 11.89, 37.64], [-1.86, 12.61, 37.64], [-0.34, 8.3, 35.48], [1.19, 10.45, 35.48], [0.68, 11.89, 33.32], [-1.86, 12.61, 33.32], [-0.35, 8.29, 31.19], [1.05, 10.56, 31.09], [0.6, 12.19, 28.98], [-2.0, 12.69, 28.82], [-0.3, 8.75, 27.58], [1.43, 10.54, 27.1], [-6.58, 13.06, 47.9], [-4.95, 14.93, 48.64], [-5.41, 16.22, 46.41], [4.25, 8.31, 46.23], [-6.44, 12.65, 44.08], [-4.92, 14.81, 44.16], [-5.42, 16.21, 41.97], [4.24, 8.3, 41.97], [-6.44, 12.61, 39.81], [-4.92, 14.77, 39.81], [-5.42, 16.21, 37.64], [4.24, 8.3, 37.64], [-6.44, 12.61, 35.48], [-4.92, 14.77, 35.48], [-5.42, 16.21, 33.32], [4.24, 8.3, 33.32], [-6.38, 12.45, 31.01], [-4.86, 14.63, 31.29], [-5.34, 16.43, 29.46], [4.24, 8.11, 29.59], [-6.21, 12.91, 26.73], [-5.34, 15.31, 27.13]], "largest_force_eV_per_A": 0.061}, "run_times": ["structure search with the learned potential PET-MAD and D3 (332 atoms): 755 s on 16 vCPUs (Intel Xeon).", "r²SCAN+rVV10 potentials and edges of a bulk crystal in our DFT code, 2 runs (2 to 40 atoms): 6 to 9 s each on 16 vCPUs (AMD EPYC, Intel Xeon).", "HSE06 band edges of a bulk crystal in our DFT code (40 atoms): 116 s on 60 vCPUs (AMD EPYC).", "HSE06 band edges of a bulk crystal in our DFT code (2 atoms): 11 s on 16 vCPUs (Intel Xeon).", "r²SCAN+rVV10 relaxation of a slab in our DFT code, 2 runs (332 atoms): 1,432 to 1,630 s each on 60 vCPUs (AMD EPYC, Intel Xeon).", "r²SCAN+rVV10 single point of a slab in our DFT code, 2 runs (332 atoms): 479 to 599 s each on 60 vCPUs (AMD EPYC, Intel Xeon).", "r²SCAN+rVV10 relaxation of a slab in our DFT code, 3 runs (132 to 200 atoms): 179 to 290 s each on 16 vCPUs (AMD EPYC, Intel Xeon).", "r²SCAN+rVV10 single point of a slab in our DFT code, 3 runs (132 to 200 atoms): 118 to 315 s each on 16 vCPUs (AMD EPYC, Intel Xeon)."]}